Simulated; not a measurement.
{"formula": "RaNb2F11", "space_group": "Ibam", "property": "orbital make-up of the electronic states", "method": {"name": "r²SCAN, with Löwdin's projections of the states", "program": "our DFT code", "known_error": "In our tests on 61 crystals, our DFT code and VASP agreed within 0.05 eV on a centre and 1 point on a share nine times in ten, but another choice of orbitals often changes a share by 10 to 60% of itself, and typically moves a centre by 0.1 eV, or by 0.3 for an early metal's d and 0.7 for a metal's p."}, "notes": ["Our DFT code projects the states on free atoms' orbitals, made orthogonal by Löwdin's method, and our own script averages over energy, so counts and shares are approximate.", "A shell's centre is the mean energy of the middle 80% of its filled states, over all its element's atoms, and its marks are the means around their 10% and 90% points. Its count includes its share of the bonds, so a formally empty shell has one too.", "What a shell has below the lowest energy that is counted, as in the 2s bands of N, O and F, is left out, so its count can be short.", "Energies are from the Fermi level, and states are counted down to −12 eV. A shell may have gaps between its marks, so its centre is a mean and needn't be a level. Weight in a distant band can pull a mark far out, and the centre too.", "Densities of states are of both spins, and are converged to about 5%, except beside narrow peaks and in dips. Those at the Fermi level are averaged over about 0.1 eV, so beside a steep edge they take in its tail.", "The rest of the states lies in shells that aren't named, such as most elements' outer s, or in no orbital, as between the atoms. Most metals' empty p shells aren't projected on, so their neighbours' counts and shares take in part of that weight.", "The empty d shell of Ra is projected on for the shares, and not for the counts.", "The d shell of Ra is wide enough to take in part of the neighbours' states, so its weight at the Fermi level can be too high.", "The values leave out spin–orbit coupling.", "The remaining notes are on the crystal's structure and ground state.", "Nearly all the compounds of Ra from which the hull is built are copies of like elements' compounds, so a missing competing phase is likelier than usual.", "Without a U, r²SCAN can turn an insulating oxide or halide with moments into a metal.", "r²SCAN can give a metal moments that are too large, or that the real one lacks, and can choose the wrong order."], "caution": "The crystal's structure or ground state is in some doubt; see the notes after the results.", "values": {"filled_shells": {"Nb 4d": {"electrons_per_atom": 2.3, "centre_eV": -7.39, "lower_mark_eV": -9.2, "upper_mark_eV": -0.7}, "F 2p": {"electrons_per_atom": 5.6, "centre_eV": -6.64, "lower_mark_eV": -8.6, "upper_mark_eV": -5.4}}, "states_at_the_fermi_level_per_eV_per_atom": 0.092, "mean_states_per_eV_per_atom_in_ranges_from_the_fermi_level": {"−1.5 to 0 eV": 0.048, "−0.3 to 0 eV": 0.16, "0 to 0.3 eV": 0.25, "0 to 1.5 eV": 0.39}, "shares_at_the_fermi_level_percent": {"Nb 4d": 73, "F 2p": 21, "Ra 6d": 1, "the rest": 5}, "states_at_the_fermi_level_per_eV_per_atom_of_its_element": {"Ra 6d": 0.007, "Nb 4d": 0.47, "F 2p": 0.025}}, "structure": {"cell": {"a": 7.699, "b": 10.184, "c": 12.564}, "sites": [["Ra", "4a", 0, 0, 0.25], ["Nb", "8j", 0.1279, 0.3214, 0], ["F", "4d", 0.5, 0, 0], ["F", "8j", 0.1388, 0.7159, 0], ["F", "16k", 0.0941, 0.1996, 0.1168], ["F", "16k", 0.2478, 0.0772, 0.3936]], "relaxed_in": "r²SCAN", "starting_structure": "a guess, made by putting other elements into another crystal's structure, with its cell estimated from like compounds, by learned potentials and a fit to DFT's volumes"}, "ground_state": {"method": "r²SCAN", "program": "our DFT code", "energy_above_hull_meV_per_atom": 12, "magnetic_order": "ferromagnetic", "kind_of_order_is_decided_in_this_method": false}, "notes_on_the_results": {"notes": ["Within 1.5 eV of the Fermi level the density of states, per eV and atom and averaged over about 0.1 eV, is highest (0.68) at +1.00 eV. It stays above half of that from +0.58 to +1.13 eV. Unaveraged, it is under 0.002, as in a gap or a very light band, from about −5.07 to −0.48 eV.", "The remaining notes are on the crystal's structure and ground state.", "The magnetic order is undecided, since the lowest states are too close to rank with confidence."]}, "run_times": {"this_property": ["Our DFT code, r²SCAN single point with density of states, 2 runs (28 atoms, 6×6×6 k-mesh, 10×10×10 k-mesh for the density of states, spin-polarised): 5.7 to 17 min each on 16 vCPUs (Intel Xeon).", "Of these, the runs added for the analysis of the shells (methods run: r²SCAN) used 4.6 vCPU-hours.", "Of these, the runs added for the analysis of the Fermi level (methods run: r²SCAN) used 91 vCPU-minutes.", "A calculation may also rest on runs that weren't added for it."]}}